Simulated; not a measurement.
{"reaction": "AlCl3 + Al(CH3)3 → Al(CH3)Cl2 + Al(CH3)2Cl", "what": "Exchange of ligands in the gas: Cl on Al changes places with CH3 on the Al of Al(CH3)3.", "about": "One reaction of two uncharged molecules in the gas. The first is a precursor for atomic layer or chemical vapour deposition, a fragment of one or the product of its earlier exchanges, and the other a co-reactant, etchant, by-product or radical that it may meet. Such reactions run where doses overlap, and are only analogues of those on a surface. The reaction was listed by rule, so the same pair may react faster in another way, and its molecules may never have been made. Each is taken as a monomer, though some, such as BH3 and many of Al's, dimerise. Formulas show which atoms are joined, and no multiple bonds.", "method": {"program": "PySCF 2.15.1, in Gaussian basis sets with density fitting. Elements beyond Kr have scalar-relativistic core potentials, and lighter ones no relativity.", "search": "The learned potential OrbMol-v2 searched each molecule's shapes, conformers and spins. It sought the path from random guesses with the bonds half made, and by drawing the free molecules together, and followed each saddle down on both sides. Isomers of one complex are taken to interconvert freely.", "structures": "The lowest few forms of each molecule and the lowest path's saddles were relaxed in ωB97X-D3(BJ), in def2-TZVP with def2-SVP on C and H. So were that path's intermediates, and the reactants' complex and the deepest one where the potential binds them by over 34 kJ/mol, in one whole spin. That functional also gave the harmonic vibrations (by finite differences), the dipoles, the Mayer bond orders and the Hirshfeld charges, whose free atoms are spherical, spin-restricted Hartree–Fock ones.", "energies": "Single points on those structures in def2-TZVPD, with no counterpoise correction. ωB97M-V is the main method, and each molecule has the spin that is lowest in it. Open shells are unrestricted, and so is a singlet saddle, pair's complex or molecule with a partly filled d shell, where ωB97X-D3(BJ) finds that lower. Those states were tested for stability only in that functional, from which the others start. The d⁰ molecules of Cr, Ru and Os were tested too, unless a doubt says otherwise, but are taken as open shells only where all four functionals prefer that by 8 kJ/mol or more, since exact exchange favours it. Other singlet molecules are restricted and untested. r²SCAN has no exact exchange, and usually puts barriers too low. Spin–orbit coupling is left out, but for the levels of free O, OH and halogen atoms, which are from separate first-order PBE0 runs in our DFT code.", "CCSD(T)": "On restricted Hartree–Fock orbitals with a frozen core, in def2-TZVPP, plus MP2's change on going to def2-QZVPP. It isn't extrapolated to a complete basis. Transition metals' outer s and p shells, and the d shells of Ga to Br and In to I, are correlated in these valence bases with no counterpoise correction, which overbinds their saddles and complexes (by up to 26 kJ/mol, or 39%, in a few tests in MP2).", "thermal_terms": "Ideal gases at 1 bar, of rigid rotors with unscaled harmonic vibrations, each in one conformer. The entropy of modes under about 100 cm⁻¹ is damped by Grimme's formula. All the methods share these terms.", "rates": "Transition-state theory from the free reactants over each saddle, with Eckart's tunnelling. That is in series with their meeting, as hard spheres 5 Å across, and with the products' parting, by detailed balance with such a meeting (or for a single product, with its falling apart at kT/h). They're forward rates, in the limit of high pressure, with any complex in a steady state. An error of 10 kJ/mol changes one eightfold at 300 °C. The shared entropies' error can be tenfold too, and isn't in the spread."}, "known_errors": ["Against measurements on small molecules, ωB97M-V missed three of our five marks. Its reaction enthalpies are off by 7 kJ/mol on average (8%) in 27 cases with no transition metal, which passed, and by 20 (24%) in 14 with one, which missed. Its 16 rates of abstraction are off threefold on average, which passed. Its 12 other rates are off twentyfold, and their changes between like cases by 106%, which missed. The worst are its only two of transition metals: Ti(NMe2)4 with NH3 is ten million times too slow, for no known reason, and Fe(CO)4 with H2, which changes spin, 20,000 times too fast. Its 20 activation energies are off by 7 kJ/mol (42%), which missed. In that order CCSD(T), which lacks that Ti case, is off by 6%, 16%, elevenfold, eightfold and 21%. Four more cases have no calculated rate. Nearly all the rates are of silanes and germanes, and none is of Mo, W, Ru, Rh or Ir, nor of an exchange between centres, a silylation, an addition to an oxo or a transfer of O.", "In 47 random cases with a rate, most of them small, a separate search from other random starts gave one over ten times higher in 1 (2%), by 300,000 times, and over ten times lower in 2.", "DFT refines only the potential's lowest saddle for a stage, unless that fails. "], "molecules": {"AlCl3": {"spin": "singlet", "reacting_bonds": ["Al–Cl 2.07 Å, order 1.27"], "charges_e": ["Al +0.54"], "dipole_D": 0.0, "symmetry_number": 6}, "Al(CH3)3": {"spin": "singlet", "reacting_bonds": ["Al–C 1.96 Å, order 1.05"], "dipole_D": 0.01, "symmetry_number": 6}, "Al(CH3)Cl2": {"spin": "singlet", "reacting_bonds": ["Al–C 1.93 Å, order 1.13"], "charges_e": ["Al +0.56"], "dipole_D": 2.13, "symmetry_number": 2}, "Al(CH3)2Cl": {"spin": "singlet", "reacting_bonds": ["Al–Cl 2.11 Å, order 1.14"], "charges_e": ["Al +0.58"], "dipole_D": 2.18, "symmetry_number": 2}}, "reaction_enthalpy_at_298_K_kJ_mol": {"ωB97M-V": -36.5, "PW6B95-D3(BJ)": -36.6, "PBE0-D3(BJ)": -36.9, "r²SCAN-D4": -35.6, "CCSD(T)": -33.5, "range": "3.4 kJ/mol, 9% of their mean size", "signs": "agree"}, "of_which_zero_point_kJ_mol": 1.9, "reaction_entropy_at_298_K_J_mol_K": 19.7, "ωB97M-V_reaction_free_energy_at_1_bar_kJ_mol": {"100 °C": -43.8, "200 °C": -45.7, "300 °C": -47.6, "400 °C": -49.5}, "paths": [{"whole_spin": "singlet", "tries": 64, "path": "The lowest found. A lower one may exist.", "stages": [{"no_barrier": "On the potential the free reactants can fall together into an intermediate with both the old and the new bonds with no barrier. ωB97X-D3(BJ) single points at 25 places on that approach, from +2 to -159 kJ/mol over those molecules in their lowest spins, show none over 4 kJ/mol, though one between two of them wouldn't show, and that functional and basis tend to bind more than ωB97M-V does."}, {"no_barrier": "On the potential the free products can fall together into an intermediate with both the old and the new bonds with no barrier. ωB97X-D3(BJ) single points at 18 places on that approach, from +2 to -121 kJ/mol over those molecules in their lowest spins, show none over 4 kJ/mol, though one between two of them wouldn't show, and that functional and basis tend to bind more than ωB97M-V does."}], "lowest_complexes_found": [{"what": "the products' complex", "enthalpy_over_the_free_reactants_at_298_K_kJ_mol": {"ωB97M-V": -165.4, "PW6B95-D3(BJ)": -168.8, "PBE0-D3(BJ)": -170.4, "r²SCAN-D4": -166.5, "range": "5.0 kJ/mol, 3% of their mean size", "signs": "agree"}, "entropy_at_298_K_J_mol_K": -162.6, "parting": ["Al–Cl 2.27 Å, order 0.69", "Al–C 4.35 Å, order 0.00"], "forming": ["Al–C 1.93 Å, order 1.15", "Al–Cl 2.31 Å, order 0.59"], "other_bonds_between_the_two": ["Cl–Al 2.31 Å, order 0.59"], "charge_on_the_first_reactants_atoms_e": 0.05}, {"what": "an intermediate with both the old and the new bonds", "enthalpy_over_the_free_reactants_at_298_K_kJ_mol": {"ωB97M-V": -124.2, "PW6B95-D3(BJ)": -129.4, "PBE0-D3(BJ)": -132.4, "r²SCAN-D4": -129.9, "range": "8.2 kJ/mol, 6% of their mean size", "signs": "agree"}, "entropy_at_298_K_J_mol_K": -174.5, "parting": ["Al–Cl 2.23 Å, order 0.74", "Al–C 2.17 Å, order 0.52"], "forming": ["Al–C 2.05 Å, order 0.74", "Al–Cl 2.31 Å, order 0.57"], "other_bonds_between_the_two": ["Al–Al 2.77 Å, order 0.14"], "charge_on_the_first_reactants_atoms_e": -0.11}, {"what": "the reactants' complex", "enthalpy_over_the_free_reactants_at_298_K_kJ_mol": {"ωB97M-V": -52.2, "PW6B95-D3(BJ)": -53.5, "PBE0-D3(BJ)": -57.6, "r²SCAN-D4": -54.5, "range": "5.4 kJ/mol, 10% of their mean size", "signs": "agree"}, "entropy_at_298_K_J_mol_K": -147.5, "parting": ["Al–Cl 2.10 Å, order 1.17", "Al–C 1.99 Å, order 0.89"], "forming": ["Al–C 2.24 Å, order 0.49", "Al–Cl 5.07 Å, order 0.00"], "charge_on_the_first_reactants_atoms_e": -0.32}]}], "rates": {"no_saddle": "The methods enter only by the reaction's free energy, so their agreement says nothing of the rate's error.", "°C": [100, 200, 300, 400], "log10_rate_constant_cm3_per_molecule_and_s": {"hard spheres": [-9.5, -9.4, -9.4, -9.4]}, "ωB97M-V_log10_chance_per_collision": [0.0, 0.0, 0.0, 0.0], "ωB97M-V_limited_at_300_°C_by": "the reactants' meeting, so this is only a ceiling, and the need to line up can make the real rate far lower"}, "doubts": ["Some of these results are doubtful; see the notes after them."], "notes_on_the_results": {"doubts": ["At 100 °C and 1 bar a complex's free energy in ωB97M-V is 61 kJ/mol under both the free reactants' and the products'. So once collisions have cooled it the pair can be held there, and the products may come far more slowly than this rate, which counts only free reactants."]}, "run_times": ["search over shapes, conformers and spins, with the learned potential OrbMol-v2, 4 runs (4 to 13 atoms): 13 to 28 s each on 4 vCPUs (AMD EPYC).", "ωB97X-D3(BJ) relaxations and vibrations, and single points in four functionals, in PySCF, 4 runs (4 to 13 atoms): 68 to 320 s each on 4 vCPUs (AMD EPYC).", "search for a reaction's path, with the learned potential OrbMol-v2 (17 atoms): 517 s on 16 vCPUs (AMD EPYC).", "ωB97X-D3(BJ) single points along a path, in PySCF, 2 runs (17 atoms): 269 to 320 s each on 8 vCPUs (AMD EPYC).", "ωB97X-D3(BJ) relaxation of a complex, its vibrations, and single points in four functionals, in PySCF, 3 runs (17 atoms): 1,315 to 1,580 s each on 8 vCPUs (AMD EPYC).", "CCSD(T) in a triple-zeta basis, and MP2 in that and a quadruple-zeta one, in PySCF (4 atoms): 81 s on 4 vCPUs (AMD EPYC).", "CCSD(T) in a triple-zeta basis, and MP2 in that and a quadruple-zeta one, in PySCF, 3 runs (7 to 13 atoms): 114 to 398 s each on 8 vCPUs (AMD EPYC)."]}